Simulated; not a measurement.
{"formula": "ZrNi3Zn2", "space_group": "P-3m1", "property": "magnetic ground state among collinear orders", "method": {"name": "r²SCAN", "program": "dft", "known_error": "On metals of V to Ni other than oxides and halides in our tests, it told rightly whether a magnet has a net moment or is an antiferromagnet in 82 of 96, made strong magnets' net moments 14% too large on average, and gave moments to 13 of 22 that have no magnetic order. Its competing phases and elements may have used any of our builds. Put on one zero, their energies agreed within 0.13 meV per atom in nine of ten, but about one magnetic run in fifty ended in another state."}, "notes": ["The moments are spins alone, and a site's is that within a sphere whose radius is about 0.4 of its atom's shortest bond.", "A label such as Ni1 counts that element's sites, in the structure's order.", "The polarisation is averaged over about 0.1 eV.", "Moments that are too large can reverse the polarisation's sign, as they do in iron.", "In our tests r²SCAN made most magnetic metals' net moments too large, a few by over half. A weak moment can be several times too large, and even a large one may not be real."], "caution": "Some of these results are doubtful; see the notes after them.", "values": {"magnetic_order": "ferrimagnetic", "kind_of_order_is_decided_in_this_method": false, "net_moment_μB_per_formula_unit": 0.09, "magnetisation_T": 0.013, "site_moments_μB": {"Ni1": 0.11, "Ni2": 0.22, "Ni3": -0.2}, "spin_polarisation_at_fermi_level_percent": 2, "list_of_orders": [{"order": "the ground state's order (spins opposed in all of the Ni2–Ni3 pairs at 4.32 Å)", "energy_meV_per_magnetic_atom": 0}, {"order": "no moments", "energy_meV_per_magnetic_atom": 1.6}]}, "structure": {"cell": {"a": 4.187, "c": 10.384}, "sites": [["Zr", "2d", "1/3", "2/3", 0.1731], ["Ni", "2c", 0, 0, 0.2702], ["Ni", "2d", "1/3", "2/3", 0.4236], ["Ni", "2d", "1/3", "2/3", 0.9207], ["Zn", "1a", 0, 0, 0], ["Zn", "1b", 0, 0, 0.5], ["Zn", "2d", "1/3", "2/3", 0.6619]], "relaxed_in": "r²SCAN", "starting_structure": "a guess, made by putting other elements into a known structure and scaling its cell"}, "ground_state": {"method": "r²SCAN", "program": "dft", "energy_above_hull_meV_per_atom": 61}, "notes_on_the_results": {"notes": ["Another order lies about as low in the rougher runs, and the net moment is small, so the kind of order isn't decided.", "By their coarse meshes of k-points, the list's energies can be several meV off.", "Spins are parallel out to 2.93 Å, and opposed in all of the Ni1–Ni3 pairs at 3.13 Å and in none of the Ni1–Ni2 pairs at 3.99 Å. DFT often gives a metal weak moments that the real one lacks, so this one's may not be real.", "This is the lowest state found from 19 collinear starts. The list's distances and energies, per Ni, are from rougher runs with fewer k-points, on the structure relaxed from parallel spins. Some spins of a parallel start turned over by themselves, so there is no relaxed parallel state to compare with."]}}